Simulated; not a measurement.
{"property": "ideal strength in uniaxial strain", "host": "SiC", "host_structure": "zinc-blende", "load": "uniaxial strain normal to (1 1 0)", "series": ["Ideal strengths of zinc-blende SiC", "The ideal strength of zinc-blende crystals in uniaxial strain normal to (1 1 0)"], "definition": "The crystal is stretched along z, the normal to (1 1 0), with that plane's lattice held, as in a film on a rigid substrate. Its atoms relax, and its planes may slide. The x axis is along [0 0 1]. The ideal strength is the first peak of the true stress against the engineering strain, along a path that keeps the cell's periodicity and the symmetry that the load leaves. It is an upper bound for a crystal with no defects, and real ones usually fail far below it.", "method": "r²SCAN, PBEsol and RPBE each relaxed the crystal and followed its own path, in VASP 6.6.1 (a patched build), in a cell of 2 atoms with 13,824 k-points and Gaussian smearing of 0.1 eV. All values are from plane waves to 600 eV and the PAW datasets Si and C_GW_new. Stresses were corrected for the basis's Pulay stress. An optimiser of ours relaxed whatever the load's symmetry leaves free, until what was left should change the stress by about 1% or 0.02 GPa, though a point, even the peak, can be some 6% high where the crystal is about to give way. The highest point was then nudged, within that symmetry, and relaxed again more tightly. A fall of under 2% or 0.03 GPa isn't counted as a peak. The peak is the highest calculated point, so its strain can be off by half a step, and its stress can be about 2% low. HSE06 is a single point at r²SCAN's peak, on 343 k-points. Its stress is the slope of its energy along that path, with r²SCAN's change to the finer mesh added, so it only estimates its own peak. The runs had no spin, and at the highest stress a start from parallel moments found no lower state. r²SCAN's path was tested near its highest stress, and further back if it was unstable there. The test took the phonons by finite displacements (Phonopy), at the 16 wavevectors of a supercell of 32 atoms with 108 k-points, and long waves in every direction from the elastic constants under that stress. It misses instabilities at other wavevectors, and any that has healed by that strain. Wavevectors are in the conventional cell's reciprocal vectors. Gaps are those on the k-mesh. There is no spin–orbit coupling, zero-point motion or temperature.", "known_errors": "Values of this sort haven't been checked against measurements. In a sample of cases, a finer k-mesh with less smearing moved most peaks by under 1%, but several metals' by up to 7%. Where a curve pauses, the mesh can also decide whether that pause counts as the first peak, and so change the value severalfold. Single points in a second code, our DFT code, on the same structures gave most peak stresses within 2%, and all over 1 GPa within 6%. Where PBEsol's peak was estimated in the same way as HSE06's, as a test, it missed that functional's own by 1% at the median, but by over 10% in a few cases.", "peak_stress_GPa": {"r2SCAN": 57.4, "PBEsol": 55.7, "RPBE": 51.2, "HSE06": 60.5}, "agreement": "The methods span 9.3 GPa, or 17% of their mean size.", "strain_at_the_peak_percent": {"r2SCAN": 27.0, "PBEsol": 27.0, "RPBE": 24.0}, "how_the_path_ends": {"r2SCAN, PBEsol and RPBE": "The stress passes through a smooth peak."}, "earlier_instability": "In r²SCAN no tested phonon or long wave is clearly unstable at a strain of 21.0%, where the stress is 98% of its highest.", "peak_stress_over_modulus_under_this_load_r2SCAN": 0.107, "unstrained_crystal": {"space_group": "F-43m (216)", "conventional_cell_to_which_the_indices_refer": {"r2SCAN": {"a_ang": 4.355}, "PBEsol": {"a_ang": 4.359}, "RPBE": {"a_ang": 4.399}}, "modulus_under_this_load_from_the_elastic_constants_r2SCAN_GPa": 537, "the_same_from_a_parabola_through_the_path's_first_three_points_r2SCAN_GPa": 535, "structure_r2SCAN": {"cell_ang": [[2.177, -1.54, 1.54], [2.177, 1.54, 1.54], [0.0, 0.0, 3.079]], "atoms_ang": ["Si 0.000 0.000 0.000", "C 1.089 0.000 1.540"]}}, "path_r2SCAN": {"columns": ["strain_percent", "stress_GPa", "energy_meV_per_atom", "volume_change_percent", "the_Si–C_bond_that_stretches_most_ang", "gap_eV"], "rows": ["0.0 | 0.0 | 0.0 | 0.0 | 1.886 | 1.72", "1.2 | 6.21 | 2.4 | 1.2 | 1.898 | 1.64", "3.0 | 14.7 | 14.6 | 3.0 | 1.918 | 1.51", "6.0 | 26.9 | 55.2 | 6.0 | 1.953 | 1.27", "9.0 | 36.7 | 117.0 | 9.0 | 1.99 | 1.04", "12.0 | 44.3 | 195.6 | 12.0 | 2.028 | 0.81", "15.0 | 50.0 | 286.9 | 15.0 | 2.07 | 0.66", "18.0 | 53.9 | 387.4 | 18.0 | 2.113 | 0.53", "21.0 | 56.2 | 493.8 | 21.0 | 2.158 | 0.44", "24.0 | 57.3 | 603.6 | 24.0 | 2.204 | 0.36", "27.0 | 57.4 | 714.6 | 27.0 | 2.249 | 0.19", "30.0 | 56.6 | 824.9 | 30.0 | 2.296 | 0.0", "33.0 | 55.0 | 932.8 | 33.0 | 2.344 | 0.0"]}, "tests_of_stability_r2SCAN": {"columns": ["strain_percent", "lowest_phonon", "stiffness_of_the_softest_long_wave_GPa"], "rows": ["21.0 | 6.20 THz at q = (0.5, 0.5, 0) | 28.7"]}, "path_PBEsol_strain_percent_and_stress_GPa": "0.0 0.03; 1.2 5.9; 3.0 13.9; 6.0 25.6; 9.0 35.0; 12.0 42.4; 15.0 48.0; 18.0 51.9; 21.0 54.4; 24.0 55.6; 27.0 55.7; 30.0 55.0; 33.0 53.8", "path_RPBE_strain_percent_and_stress_GPa": "0.0 0.0; 1.2 5.61; 3.0 13.3; 6.0 24.2; 9.0 33.0; 12.0 39.8; 15.0 44.8; 18.0 48.3; 21.0 50.2; 24.0 51.2; 27.0 51.1; 30.0 50.2; 33.0 48.7", "at_the_highest_stress_r2SCAN": {"space_group": "Imm2 (44)", "stresses_xx_yy_zz_yz_xz_xy_GPa_tension_positive": [15.7, 0.1, 57.4, 0.0, 0.0, 0.0], "bonds_in_the_cell_with_their_lengths_unstrained_and_here_ang": ["2 Si–C: 1.89 to 2.25", "2 Si–C: 1.89 to 1.87"], "structure": {"cell_ang": [[2.177, -1.54, 1.955], [2.177, 1.54, 1.955], [0.0, 0.0, 3.911]], "atoms_ang": ["Si -0.012 0.000 0.000", "C 1.100 0.000 1.955"]}}, "gaps_there_on_HSE06's_mesh_eV": {"HSE06": 0.95, "r2SCAN": 0.49}, "run_times": ["r²SCAN relaxation of the crystal, in VASP (2 atoms): 84 s on 16 vCPUs (Intel Xeon).", "r²SCAN relaxations along the path, in VASP (2 atoms): 1,147 s on 16 vCPUs (Intel Xeon).", "r²SCAN single point at the peak, and a trial of moments, in VASP (2 atoms): 308 s on 16 vCPUs (AMD EPYC).", "HSE06 single point at the peak, in VASP (2 atoms): 68 s on 32 vCPUs (AMD EPYC).", "r²SCAN single point at the peak, in VASP (2 atoms): 13 s on 16 vCPUs (AMD EPYC).", "r²SCAN phonons and stiffness of the unstrained crystal, in VASP (32 atoms): 985 s on 32 vCPUs (AMD EPYC).", "r²SCAN phonons and stiffness of the strained crystal, in VASP (32 atoms): 1,399 s on 32 vCPUs (AMD EPYC).", "PBEsol relaxation of the crystal, in VASP (2 atoms): 13 s on 16 vCPUs (AMD EPYC).", "PBEsol relaxations along the path, in VASP (2 atoms): 432 s on 16 vCPUs (AMD EPYC).", "RPBE relaxation of the crystal, in VASP (2 atoms): 18 s on 16 vCPUs (AMD EPYC).", "RPBE relaxations along the path, in VASP (2 atoms): 464 s on 16 vCPUs (AMD EPYC)."]}